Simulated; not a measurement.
{"material": "Amm2 BaTiO₃(100) on P4₂/nmc HgI₂(001)", "family": "junctions of semiconductors and insulators", "design": {"substrate": "HgI2", "film": "BaTiO3 Amm2", "fit": 1}, "method": "One abrupt interface between two stoichiometric slabs in vacuum, at 0 K, with the film strained to the substrate. The bulk runs that line the slabs up are on that build too, but HSE06's edges are from an earlier one, and keep the places that they have there against the middle of r²SCAN+rVV10's gap. Indices are on the axes of each space group's standard setting. Each crystal was relaxed beforehand in r²SCAN+rVV10 in VASP. The learned potential PET-MAD ranked its faces and endings, and with D3 chose the arrangement, and but for magnetic metals and some other magnets set the film's thinning and inner displacements and each slab's far face, which DFT at first holds as they are. On earlier builds of our DFT code (PAW, 480 eV, dipole correction), r²SCAN+rVV10 first relaxed up to 6 Å on each side of the interface, and the same atoms of each slab alone, for up to three pairs of endings. The reported pair is the one that then had the highest work of separation less the cost of its two cuts, which is the potential's less what the bare slabs gain in DFT. Our DFT code's own optimiser moved every atom of the film, in the joined cell and alone, and the substrate's outer layers in the joined cell. The bare substrate stayed as it was. In the joined cell the film also started from the evenly strained crystal's heights, and the lower result counts. Band edges are those of the unstrained bulk crystals in HSE06, plus any spin–orbit shift, lined up by the atoms' potentials in each slab's middle, and followed to the interface along any field there. The spin–orbit shifts of HgI₂ and BaTiO₃ are from r²SCAN in VASP.", "check_against_measurements": {"summary": "The valence offsets were compared with published measurements on 103 pairs, whatever face was measured, and the conduction offsets on 40, many of them derived from measured gaps. They were 0.91 and 0.93 eV off (root mean square). Half of the valence offsets were within 0.38 eV, but 19 missed by over 1 eV, and the worst by 3.9 eV. Sorted afterwards, those with a face that is said to be made neutral by a partly filled plane, or with a warning of a field, did no better than predicting no change, and those with a gap of over 6 eV were about 1.2 eV off. The work and the dipole are unchecked. About a fifth of the library was added after this comparison: most of its magnets, ordered alloys and semimetals, every crystal of over 24 atoms, and those with Pr, Nd or a noble gas.", "properties": {"valence offset": {"bar": "missed, with a mean error in a change of 0.92 eV, against a bar of 0.35 and 1.76 for predicting no change", "least_change_taken_as_resolved": "0.95 eV"}, "conduction offset": {"bar": "missed, with a mean error in a change of 0.70 eV, against a bar of 0.35 and 1.42 for predicting no change", "least_change_taken_as_resolved": "0.95 eV"}}}, "warnings": ["Nothing tests how far the two crystals would react in time, or whether this interface could be grown. Other faces, endings or oxygen contents can give very different values."], "caution": "Some of these results are doubtful; see the notes after them.", "substrate": {"formula": "HgI2", "space_group": "P4_2/nmc", "lattice_lengths_A": [4.403, 4.403, 12.571], "face": "(001)", "cells_in_the_ending": 1, "outer_planes_before_relaxing": "I, Hg at 1.8 Å", "on_the_relaxed_bare_face": "each element's outermost atom lies at a depth of 0.0 Å for I and 1.8 Å for Hg", "hse06_gap_eV": 1.77, "r2scan_rvv10_gap_without_spin_orbit_coupling_eV": 1.47, "spin_orbit_coupling_included": true, "bare_ionisation_energy_eV": 6.25, "bare_electron_affinity_eV": 4.48}, "film": {"formula": "BaTiO3", "space_group": "Amm2", "lattice_lengths_A": [3.972, 5.668, 5.683], "face": "(100)", "cells_in_the_ending": 1, "outer_planes_before_relaxing": "BaO, TiO₂ at 2.0 Å", "on_the_relaxed_bare_face": "each element's outermost atom lies at a depth of 0.0 Å for O, 0.0 Å for Ba and 1.9 Å for Ti", "note": "The lattice lengths are the unstrained crystal's, and the bare levels the strained film's.", "hse06_gap_eV": 3.52, "r2scan_rvv10_gap_without_spin_orbit_coupling_eV": 2.44, "spin_orbit_coupling_included": true, "bare_ionisation_energy_eV": 3.8, "bare_electron_affinity_eV": 0.29}, "fit": "5 cells of BaTiO₃(100) on 4 of HgI₂(001), with [031] along [100], in 77.5 Å² and 173 atoms; the film is strained by −1.8% and −2.0% in the plane, and started at +3.2% along its normal", "values": {"valence_offset_eV": null, "conduction_offset_eV": null, "work_of_separation_J_per_m2": null, "shortest_distance_across_A": 3.12, "interface_dipole_eV": null, "alignment": null}, "standard_errors": {}, "definitions": {"valence_offset_eV": "The film's valence edge less the substrate's.", "conduction_offset_eV": "The film's conduction edge less the substrate's.", "work_of_separation_J_per_m2": "The energy to part the interface into two relaxed slabs, with the film still strained.", "shortest_distance_across_A": "The shortest distance between an atom of the substrate and one of the film.", "interface_dipole_eV": "How far joining raises the film's levels against the substrate's, from where a common vacuum level puts them."}, "search": ["HgI₂ ends, before relaxing and in one cell of its face, in I, Hg at 1.8 Å", "BaTiO₃ ends, before relaxing and in one cell of its face, in BaO, TiO₂ at 2.0 Å"], "other_endings": ["ranked 0.65 J/m² behind, while the films were nearly rigid, was the pair with BaTiO₃ ending in TiO₂, BaO at 2.0 Å", "only the first pair of endings had its film freed, so the others' values aren't given"], "bonding": "shortest distance across 3.12 Å (O–I, the film's atom first); contacts within 1.17 times their covalent radii and 0.7 Å of both atoms' shortest: Ba–I 6.4 per nm² at 3.52–3.92 Å", "structure": {"cell_A": [[8.805, 0.0, 0.0], [0.0, 8.805, 0.0], [0.0, 0.0, 57.6]], "symbols": "I Hg I I Hg I I Hg I I Hg I I Hg I I Hg I I Hg I I Hg I I Hg I I Hg I I Hg I I Hg I I Hg I I Hg I I Hg I I Hg I Ti O O Ba O Ti O O Ba O Ti O O Ba O Ti O O Ba O Ti O O Ba O Ti O O Ba O Ti O O Ba O Ti O O Ba O Ti O O Ba O Ti O O Ba O Ti O O Ba O Ti O O Ba O Ti O O Ba O Ti O O Ba O Ti O O Ba O Ti O O Ba O Ti O O Ba O Ti O O Ba O Ti O O Ba O Ti O O Ba O Ti O O Ba O Ti O O Ba O Ti O O Ba O Ti O O Ba O Ti O O Ba O", "substrate_atoms": 48, "positions_from_the_learned_potential_A": [[2.22, 8.8, 6.88], [0.01, 8.8, 8.65], [0.01, 2.2, 10.42], [2.2, 0.0, 13.06], [2.2, 2.2, 14.83], [0.0, 2.2, 16.6], [2.2, 0.0, 19.35], [0.0, 0.0, 21.12], [0.0, 2.2, 22.89], [2.21, 0.11, 26.06], [3.93, 2.72, 26.17], [0.61, 2.07, 29.4], [2.22, 4.4, 6.88], [0.01, 4.4, 8.65], [0.01, 6.6, 10.42], [2.2, 4.4, 13.06], [2.2, 6.6, 14.83], [0.0, 6.6, 16.6], [2.2, 4.4, 19.35], [0.0, 4.4, 21.12], [0.0, 6.6, 22.89], [1.72, 4.73, 26.03], [0.06, 7.02, 26.5], [8.13, 6.53, 29.4], [6.62, 8.8, 6.88], [4.42, 8.8, 8.65], [4.41, 2.2, 10.42], [6.6, 0.0, 13.06], [6.6, 2.2, 14.83], [4.4, 2.2, 16.6], [6.6, 0.0, 19.35], [4.4, 0.0, 21.12], [4.4, 2.2, 22.89], [6.67, 0.09, 25.82], [8.1, 3.34, 27.43], [5.2, 1.76, 29.25], [6.62, 4.4, 6.88], [4.42, 4.4, 8.65], [4.41, 6.6, 10.42], [6.6, 4.4, 13.06], [6.6, 6.6, 14.83], [4.4, 6.6, 16.6], [6.6, 4.4, 19.35], [4.4, 4.4, 21.12], [4.4, 6.6, 22.89], [6.42, 4.69, 25.83], [4.63, 8.14, 27.58], [3.7, 6.21, 29.29], [6.49, 3.34, 50.58], [7.21, 5.04, 50.72], [4.56, 4.19, 50.72], [5.55, 5.97, 48.74], [6.4, 3.31, 48.71], [6.48, 3.35, 46.6], [7.26, 5.06, 46.68], [4.62, 4.19, 46.68], [5.55, 5.98, 44.58], [6.42, 3.31, 44.71], [6.45, 3.38, 42.46], [7.27, 5.05, 42.61], [4.64, 4.16, 42.61], [5.55, 5.98, 40.48], [6.42, 3.31, 40.62], [6.45, 3.38, 38.36], [7.27, 5.05, 38.51], [4.64, 4.16, 38.51], [5.54, 5.98, 36.38], [6.42, 3.32, 36.51], [6.42, 3.34, 34.24], [7.31, 5.09, 34.39], [4.67, 4.21, 34.37], [5.57, 5.99, 32.28], [6.44, 3.36, 32.43], [4.73, 8.62, 50.58], [5.45, 1.52, 50.72], [2.8, 0.66, 50.72], [3.79, 2.45, 48.74], [4.64, 8.59, 48.71], [4.72, 8.64, 46.6], [5.5, 1.54, 46.68], [2.86, 0.66, 46.68], [3.79, 2.46, 44.58], [4.66, 8.59, 44.71], [4.69, 8.66, 42.46], [5.51, 1.53, 42.61], [2.87, 0.64, 42.61], [3.79, 2.46, 40.48], [4.66, 8.59, 40.62], [4.69, 8.66, 38.36], [5.51, 1.53, 38.51], [2.87, 0.64, 38.51], [3.79, 2.46, 36.38], [4.66, 8.61, 36.52], [4.65, 8.62, 34.24], [5.55, 1.57, 34.36], [2.91, 0.69, 34.39], [3.76, 2.46, 32.31], [4.66, 8.6, 32.43], [2.97, 5.1, 50.58], [3.69, 6.8, 50.72], [1.04, 5.95, 50.72], [2.03, 7.73, 48.74], [2.88, 5.07, 48.71], [2.96, 5.11, 46.6], [3.74, 6.82, 46.68], [1.1, 5.95, 46.68], [2.03, 7.74, 44.58], [2.9, 5.07, 44.71], [2.93, 5.14, 42.46], [3.75, 6.81, 42.61], [1.11, 5.92, 42.61], [2.03, 7.74, 40.48], [2.9, 5.07, 40.62], [2.93, 5.14, 38.36], [3.75, 6.81, 38.51], [1.11, 5.92, 38.51], [2.03, 7.75, 36.39], [2.9, 5.09, 36.51], [2.89, 5.1, 34.25], [3.78, 6.85, 34.37], [1.15, 5.97, 34.38], [2.0, 7.71, 32.24], [2.88, 5.07, 32.43], [1.21, 1.58, 50.58], [1.93, 3.28, 50.72], [8.08, 2.43, 50.72], [0.27, 4.21, 48.74], [1.12, 1.55, 48.71], [1.2, 1.59, 46.6], [1.98, 3.3, 46.68], [8.14, 2.42, 46.68], [0.27, 4.22, 44.58], [1.14, 1.55, 44.71], [1.17, 1.62, 42.46], [1.99, 3.29, 42.61], [8.16, 2.4, 42.61], [0.27, 4.22, 40.48], [1.14, 1.55, 40.62], [1.17, 1.62, 38.36], [1.99, 3.29, 38.51], [8.16, 2.4, 38.51], [0.27, 4.22, 36.38], [1.14, 1.57, 36.52], [1.12, 1.57, 34.25], [2.02, 3.33, 34.38], [8.19, 2.45, 34.36], [0.25, 4.26, 32.28], [1.16, 1.53, 32.44], [8.25, 6.86, 50.58], [0.17, 8.56, 50.72], [6.32, 7.71, 50.72], [7.32, 0.69, 48.74], [8.16, 6.83, 48.71], [8.25, 6.87, 46.6], [0.22, 8.58, 46.68], [6.38, 7.71, 46.68], [7.31, 0.7, 44.58], [8.18, 6.83, 44.71], [8.21, 6.9, 42.46], [0.23, 8.58, 42.61], [6.4, 7.69, 42.61], [7.31, 0.7, 40.48], [8.18, 6.83, 40.62], [8.21, 6.9, 38.36], [0.23, 8.58, 38.51], [6.4, 7.69, 38.51], [7.3, 0.71, 36.38], [8.18, 6.85, 36.52], [8.17, 6.89, 34.29], [0.27, 8.62, 34.42], [6.42, 7.74, 34.4], [7.26, 0.71, 32.18], [8.19, 6.9, 32.5]], "relaxed_positions_A": [[2.22, 8.8, 6.88], [0.01, 8.8, 8.65], [0.01, 2.2, 10.42], [2.2, 0.0, 13.06], [2.2, 2.2, 14.83], [0.0, 2.2, 16.6], [2.2, 0.0, 19.35], [0.0, 0.0, 21.12], [0.0, 2.2, 22.89], [2.53, 0.08, 25.91], [4.12, 2.65, 26.36], [0.68, 2.03, 29.27], [2.22, 4.4, 6.88], [0.01, 4.4, 8.65], [0.01, 6.6, 10.42], [2.2, 4.4, 13.06], [2.2, 6.6, 14.83], [0.0, 6.6, 16.6], [2.2, 4.4, 19.35], [0.0, 4.4, 21.12], [0.0, 6.6, 22.89], [1.84, 4.49, 25.74], [0.75, 6.94, 26.84], [8.33, 6.55, 29.32], [6.62, 8.8, 6.88], [4.42, 8.8, 8.65], [4.41, 2.2, 10.42], [6.6, 0.0, 13.06], [6.6, 2.2, 14.83], [4.4, 2.2, 16.6], [6.6, 0.0, 19.35], [4.4, 0.0, 21.12], [4.4, 2.2, 22.89], [7.01, 0.04, 25.79], [8.13, 3.15, 27.29], [5.25, 1.78, 29.16], [6.62, 4.4, 6.88], [4.42, 4.4, 8.65], [4.41, 6.6, 10.42], [6.6, 4.4, 13.06], [6.6, 6.6, 14.83], [4.4, 6.6, 16.6], [6.6, 4.4, 19.35], [4.4, 4.4, 21.12], [4.4, 6.6, 22.89], [6.5, 4.59, 25.75], [5.18, 7.98, 27.59], [3.86, 6.18, 29.09], [6.45, 3.23, 50.45], [7.22, 4.94, 50.61], [4.57, 4.08, 50.61], [5.53, 5.85, 48.57], [6.39, 3.2, 48.61], [6.45, 3.23, 46.42], [7.26, 4.96, 46.54], [4.61, 4.09, 46.54], [5.54, 5.86, 44.47], [6.4, 3.21, 44.55], [6.45, 3.22, 42.37], [7.27, 4.96, 42.48], [4.63, 4.09, 42.48], [5.55, 5.86, 40.41], [6.41, 3.21, 40.49], [6.45, 3.22, 38.31], [7.28, 4.97, 38.41], [4.63, 4.1, 38.41], [5.54, 5.86, 36.35], [6.41, 3.21, 36.44], [6.43, 3.23, 34.22], [7.3, 4.97, 34.33], [4.66, 4.1, 34.31], [5.55, 5.86, 32.29], [6.43, 3.24, 32.39], [4.69, 8.51, 50.45], [5.46, 1.41, 50.61], [2.81, 0.55, 50.61], [3.77, 2.33, 48.57], [4.63, 8.49, 48.61], [4.69, 8.51, 46.42], [5.5, 1.44, 46.54], [2.85, 0.57, 46.54], [3.78, 2.34, 44.47], [4.64, 8.49, 44.55], [4.69, 8.51, 42.37], [5.51, 1.44, 42.48], [2.86, 0.57, 42.48], [3.78, 2.34, 40.41], [4.65, 8.5, 40.49], [4.69, 8.5, 38.31], [5.52, 1.45, 38.42], [2.87, 0.58, 38.42], [3.78, 2.34, 36.34], [4.65, 8.5, 36.44], [4.66, 8.51, 34.21], [5.54, 1.46, 34.3], [2.9, 0.57, 34.32], [3.77, 2.35, 32.3], [4.66, 8.49, 32.39], [2.93, 4.99, 50.45], [3.7, 6.7, 50.61], [1.05, 5.84, 50.61], [2.01, 7.62, 48.57], [2.87, 4.96, 48.61], [2.93, 4.99, 46.42], [3.74, 6.72, 46.54], [1.09, 5.85, 46.54], [2.02, 7.62, 44.47], [2.88, 4.97, 44.55], [2.93, 4.98, 42.37], [3.75, 6.73, 42.48], [1.1, 5.86, 42.48], [2.02, 7.62, 40.41], [2.88, 4.97, 40.49], [2.93, 4.98, 38.31], [3.76, 6.73, 38.42], [1.11, 5.86, 38.41], [2.03, 7.62, 36.35], [2.89, 4.98, 36.43], [2.89, 4.99, 34.22], [3.78, 6.73, 34.31], [1.14, 5.86, 34.32], [2.02, 7.61, 32.24], [2.88, 4.97, 32.38], [1.17, 1.47, 50.45], [1.94, 3.17, 50.61], [8.09, 2.31, 50.61], [0.25, 4.09, 48.57], [1.1, 1.44, 48.61], [1.17, 1.46, 46.42], [1.98, 3.2, 46.54], [8.14, 2.33, 46.54], [0.26, 4.1, 44.47], [1.12, 1.45, 44.55], [1.17, 1.46, 42.37], [1.99, 3.2, 42.48], [8.15, 2.33, 42.48], [0.26, 4.1, 40.41], [1.12, 1.45, 40.49], [1.17, 1.46, 38.31], [2.0, 3.21, 38.41], [8.16, 2.34, 38.42], [0.26, 4.1, 36.35], [1.13, 1.46, 36.43], [1.14, 1.45, 34.22], [2.01, 3.21, 34.32], [8.18, 2.33, 34.3], [0.25, 4.11, 32.28], [1.15, 1.43, 32.39], [8.22, 6.75, 50.45], [0.18, 8.46, 50.61], [6.33, 7.6, 50.61], [7.29, 0.57, 48.57], [8.15, 6.73, 48.61], [8.21, 6.75, 46.42], [0.22, 8.48, 46.54], [6.38, 7.61, 46.54], [7.3, 0.57, 44.47], [8.16, 6.73, 44.55], [8.21, 6.75, 42.37], [0.23, 8.49, 42.48], [6.39, 7.62, 42.48], [7.31, 0.58, 40.41], [8.17, 6.74, 40.49], [8.21, 6.74, 38.31], [0.24, 8.49, 38.42], [6.4, 7.62, 38.42], [7.3, 0.58, 36.35], [8.18, 6.74, 36.44], [8.18, 6.76, 34.24], [0.26, 8.5, 34.33], [6.41, 7.62, 34.33], [7.29, 0.59, 32.22], [8.16, 6.75, 32.42]], "largest_force_eV_per_A": 0.013}, "notes_on_the_results": {"warnings": ["Alone, the slab of BaTiO₃ carries a field, by which its bare levels were moved 0.16 eV.", "Alone, the slab of BaTiO₃ has states deep in its gap, as a face that isn't fully reconstructed does. Its bare levels, the dipole and the work may therefore be far from a real surface's, and so may the line-up where the crystals hardly bond.", "The joined cell has rearranged, moving an atom of Hg in HgI₂ by 2.2 Å, and another search could end elsewhere.", "The crystals have begun to react or mix, and the values include that. These atoms have lost at least half of their shortest bonds to their own crystal, and are bonded to the other: 3 I of HgI₂ (from Hg to Ba).", "The film is thin, and has vacuum above it, so one under an electrode could keep more polarisation. Where the cell is wide enough, it may have lost its field by splitting into columns that are polarised in opposite directions, in a pattern that depends on the cell and can differ between the joined cell and the film alone. The comparison with measurements had nearly rigid films, and doesn't test a freed one.", "The pairs of endings were ranked with nearly rigid films, and another could come first if its film were freed too. The standard errors don't allow for that, or for a tie.", "In r²SCAN+rVV10 the joined cell has next to no gap, so charge may have passed between the crystals, which can keep the film polarised there. Its structure and bonding are less sure for that."], "why_null": "Values of valence_offset_eV, conduction_offset_eV, work_of_separation_J_per_m2, interface_dipole_eV and alignment that aren't known to be sound are left out."}, "run_times": ["structure search with the learned potential PET-MAD and D3 (173 atoms): 482 s on 16 vCPUs (Intel Xeon).", "r²SCAN+rVV10 potentials and edges of a bulk crystal in our DFT code, 2 runs (5 to 6 atoms): 5 to 17 s each on 16 vCPUs (AMD EPYC, Intel Xeon).", "HSE06 band edges of a bulk crystal in our DFT code, 2 runs (5 to 6 atoms): 13 to 19 s each on 16 vCPUs (AMD EPYC, Intel Xeon).", "r²SCAN+rVV10 relaxation of a slab in our DFT code, 4 runs (48 to 173 atoms): 48 to 2,266 s each on 16 vCPUs (Intel Xeon).", "r²SCAN+rVV10 single point of a slab in our DFT code, 2 runs (173 atoms): 516 to 622 s each on 60 vCPUs (Intel Xeon).", "r²SCAN+rVV10 single point of a slab in our DFT code, 2 runs (48 to 125 atoms): 107 to 284 s each on 16 vCPUs (Intel Xeon).", "r²SCAN+rVV10 relaxation of a slab in our DFT code (125 atoms): 534 s on 16 vCPUs (Intel Xeon).", "r²SCAN+rVV10 single point of a slab in our DFT code (125 atoms): 1,105 s on 16 vCPUs (Intel Xeon).", "r²SCAN+rVV10 single point of a slab in our DFT code, 3 runs (173 atoms): 309 to 689 s each on 32 vCPUs (AMD EPYC, Intel Xeon).", "r²SCAN+rVV10 single point of a slab in our DFT code (48 atoms): 157 s on 8 vCPUs (Intel Xeon).", "r²SCAN+rVV10 single point of a slab in our DFT code, 2 runs (125 atoms): 183 to 648 s each on 16 vCPUs (Intel Xeon).", "potentials and band edges of a bulk crystal in our DFT code, in r²SCAN+rVV10, 2 runs (5 to 6 atoms): 5 to 13 s each on 16 vCPUs (AMD EPYC, Intel Xeon).", "r²SCAN+rVV10 relaxation of a slab in our DFT code, by its own optimiser, 3 runs (125 to 173 atoms): 242 to 702 s each on 32 vCPUs (AMD EPYC, Intel Xeon).", "HSE06 band edges of HgI₂, at listed points and over the zone, in our DFT code (6 atoms): 14 s on 16 vCPUs (AMD EPYC).", "HSE06 band edges of BaTiO₃, at listed points and over the zone, in our DFT code (5 atoms): 12 s on 16 vCPUs (Intel Xeon)."]}